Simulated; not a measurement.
{"reaction": "IrH(CO)3 + CH4 → IrH2(CH3)(CO)3", "what": "Oxidative addition in the gas: the metal inserts into the C–H bond of CH4.", "about": "One reaction of two uncharged molecules in the gas. The first is a precursor for atomic layer or chemical vapour deposition, a fragment of one or the product of its earlier exchanges, and the other a co-reactant, etchant, by-product or radical that it may meet. Such reactions run where doses overlap, and are only analogues of those on a surface. The reaction was listed by rule, so the same pair may react faster in another way, and its molecules may never have been made. Each is taken as a monomer, though some, such as BH3 and many of Al's, dimerise. Formulas show which atoms are joined, and no multiple bonds.", "method": {"program": "PySCF 2.15.1, in Gaussian basis sets with density fitting. Elements beyond Kr have scalar-relativistic core potentials, and lighter ones no relativity.", "search": "The learned potential OrbMol-v2 searched each molecule's shapes, conformers and spins. It sought the path from random guesses with the bonds half made, and by drawing the free molecules together, and followed each saddle down on both sides. Isomers of one complex are taken to interconvert freely.", "structures": "The lowest few forms of each molecule and the lowest path's saddles were relaxed in ωB97X-D3(BJ), in def2-TZVP with def2-SVP on C and H. So were that path's intermediates, and the reactants' complex and the deepest one where the potential binds them by over 34 kJ/mol, in one whole spin. That functional also gave the harmonic vibrations (by finite differences), the dipoles, the Mayer bond orders and the Hirshfeld charges, whose free atoms are spherical, spin-restricted Hartree–Fock ones.", "energies": "Single points on those structures in def2-TZVPD, with no counterpoise correction. ωB97M-V is the main method, and each molecule has the spin that is lowest in it. Open shells are unrestricted, and so is a singlet saddle, pair's complex or molecule with a partly filled d shell, where ωB97X-D3(BJ) finds that lower. Those states were tested for stability only in that functional, from which the others start. The d⁰ molecules of Cr, Ru and Os were tested too, unless a doubt says otherwise, but are taken as open shells only where all four functionals prefer that by 8 kJ/mol or more, since exact exchange favours it. Other singlet molecules are restricted and untested. r²SCAN has no exact exchange, and usually puts barriers too low. Spin–orbit coupling is left out, but for the levels of free O, OH and halogen atoms, which are from separate first-order PBE0 runs in our DFT code.", "CCSD(T)": "On restricted Hartree–Fock orbitals with a frozen core, in def2-TZVPP, plus MP2's change on going to def2-QZVPP. It isn't extrapolated to a complete basis. Transition metals' outer s and p shells, and the d shells of Ga to Br and In to I, are correlated in these valence bases with no counterpoise correction, which overbinds their saddles and complexes (by up to 26 kJ/mol, or 39%, in a few tests in MP2).", "thermal_terms": "Ideal gases at 1 bar, of rigid rotors with unscaled harmonic vibrations, each in one conformer. The entropy of modes under about 100 cm⁻¹ is damped by Grimme's formula. All the methods share these terms.", "rates": "Transition-state theory from the free reactants over each saddle, with Eckart's tunnelling. That is in series with their meeting, as hard spheres 5 Å across, and with the products' parting, by detailed balance with such a meeting (or for a single product, with its falling apart at kT/h). They're forward rates, in the limit of high pressure, with any complex in a steady state. An error of 10 kJ/mol changes one eightfold at 300 °C. The shared entropies' error can be tenfold too, and isn't in the spread."}, "known_errors": ["Against measurements on small molecules, ωB97M-V missed three of our five marks. Its reaction enthalpies are off by 7 kJ/mol on average (8%) in 27 cases with no transition metal, which passed, and by 20 (24%) in 14 with one, which missed. Its 16 rates of abstraction are off threefold on average, which passed. Its 12 other rates are off twentyfold, and their changes between like cases by 106%, which missed. The worst are its only two of transition metals: Ti(NMe2)4 with NH3 is ten million times too slow, for no known reason, and Fe(CO)4 with H2, which changes spin, 20,000 times too fast. Its 20 activation energies are off by 7 kJ/mol (42%), which missed. In that order CCSD(T), which lacks that Ti case, is off by 6%, 16%, elevenfold, eightfold and 21%. Four more cases have no calculated rate. Nearly all the rates are of silanes and germanes, and none is of Mo, W, Ru, Rh or Ir, nor of an exchange between centres, a silylation, an addition to an oxo or a transfer of O.", "In 47 random cases with a rate, most of them small, a separate search from other random starts gave one over ten times higher in 1 (2%), by 300,000 times, and over ten times lower in 2.", "DFT refines only the potential's lowest saddle for a stage, unless that fails. "], "molecules": {"IrH(CO)3": {"spin": "singlet", "charges_e": ["Ir -0.10"], "dipole_D": 0.53, "symmetry_number": 2}, "CH4": {"spin": "singlet", "reacting_bonds": ["C–H 1.10 Å, order 1.00"], "dipole_D": 0.0, "symmetry_number": 12}, "IrH2(CH3)(CO)3": {"spin": "singlet", "reacting_bonds": ["Ir–C 2.15 Å, order 0.80", "Ir–H 1.61 Å, order 0.80"], "charges_e": ["Ir +0.05"], "dipole_D": 1.54, "symmetry_number": 1}}, "the_parted_bond_in_the_product": "C–H 2.55 Å, order 0.05", "reaction_enthalpy_at_298_K_kJ_mol": {"ωB97M-V": -1.8, "PW6B95-D3(BJ)": 21.1, "PBE0-D3(BJ)": 4.5, "r²SCAN-D4": 2.5, "CCSD(T)": -3.8, "range": "24.9 kJ/mol, of values near zero", "signs": "differ"}, "of_which_zero_point_kJ_mol": 6.6, "reaction_entropy_at_298_K_J_mol_K": -141.3, "ωB97M-V_reaction_free_energy_at_1_bar_kJ_mol": {"100 °C": 51.2, "200 °C": 65.8, "300 °C": 80.2, "400 °C": 94.5}, "paths": [{"whole_spin": "singlet", "tries": 216, "path": "The lowest found. A lower one may exist.", "stages": [{"saddle_between": "the reactants' complex and the product, by descents in DFT", "imaginary_mode_cm-1": "974i", "enthalpy_over_the_free_reactants_at_298_K_kJ_mol": {"ωB97M-V": 90.0, "PW6B95-D3(BJ)": 108.4, "PBE0-D3(BJ)": 88.6, "r²SCAN-D4": 86.9, "CCSD(T)": 89.9, "range": "21.5 kJ/mol, 23% of their mean size", "signs": "agree"}, "of_which_zero_point_kJ_mol": 0.5, "entropy_at_298_K_J_mol_K": -134.6, "parting": ["C–H 1.49 Å, order 0.44"], "forming": ["Ir–C 2.29 Å, order 0.50", "Ir–H 1.65 Å, order 0.52"], "charge_on_the_first_reactants_atoms_e": -0.02, "structure_Å": "Ir 0.00 0.00 0.00; C 0.25 0.59 -1.81; O 0.44 0.95 -2.88; C -1.88 -0.54 -0.18; O -2.96 -0.90 -0.28; C -0.20 1.47 1.28; O -0.26 2.34 2.02; H 1.59 0.30 0.13; C 0.45 -1.74 1.42; H 1.10 -1.25 2.15; H 0.52 -1.57 -0.06; H -0.51 -2.01 1.87; H 0.95 -2.67 1.13"}]}], "rates": {"°C": [100, 200, 300, 400], "log10_rate_constant_cm3_per_molecule_and_s": {"ωB97M-V": [-25.8, -23.1, -21.3, -20.0], "PW6B95-D3(BJ)": [-28.4, -25.1, -23.0, -21.4], "PBE0-D3(BJ)": [-25.6, -22.9, -21.1, -19.9], "r²SCAN-D4": [-25.4, -22.7, -21.0, -19.7], "CCSD(T)": [-25.8, -23.1, -21.3, -20.0], "range": [3.0, 2.4, 2.0, 1.7]}, "ωB97M-V_log10_chance_per_collision": [-16.5, -13.9, -12.1, -10.8], "ωB97M-V_limited_at_300_°C_by": "a saddle", "ωB97M-V_tunnelling_factor_at_the_highest_saddle": [1.9, 1.5, 1.3, 1.2]}, "doubts": ["A single product has to lose its energy in collisions, so at a reactor's low pressure the rate can be far lower, or the product may fall apart in another way."], "run_times": ["search over shapes, conformers and spins, with the learned potential OrbMol-v2, 3 runs (5 to 13 atoms): 9 to 50 s each on 4 vCPUs (AMD EPYC, Intel Xeon).", "ωB97X-D3(BJ) relaxations and vibrations, and single points in four functionals, in PySCF (8 atoms): 1,010 s on 16 vCPUs (AMD EPYC).", "ωB97X-D3(BJ) relaxations and vibrations, and single points in four functionals, in PySCF (5 atoms): 15 s on 4 vCPUs (AMD EPYC).", "ωB97X-D3(BJ) relaxations and vibrations, and single points in four functionals, in PySCF (13 atoms): 890 s on 8 vCPUs (AMD EPYC).", "search for a reaction's path, with the learned potential OrbMol-v2, 2 runs (13 atoms): 258 to 611 s each on 16 vCPUs (AMD EPYC).", "ωB97X-D3(BJ) saddle search and vibrations, and single points in four functionals, in PySCF (13 atoms): 1,283 s on 8 vCPUs (AMD EPYC).", "CCSD(T) in a triple-zeta basis, and MP2 in that and a quadruple-zeta one, in PySCF, 3 runs (8 to 13 atoms): 777 to 2,930 s each on 16 vCPUs (AMD EPYC, Intel Xeon).", "CCSD(T) in a triple-zeta basis, and MP2 in that and a quadruple-zeta one, in PySCF (5 atoms): 7 s on 4 vCPUs (AMD EPYC)."]}